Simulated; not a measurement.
{"formula": "YGaTe3", "space_group": "Ama2", "property": "Seebeck coefficient against doping and temperature", "of": {"carriers": "electrons"}, "method": {"name": "Boltzmann equation at a constant relaxation time, on HSE06's bands with spin–orbit coupling, as our own script fitted them to its levels and r²SCAN's", "program": "The DFT code and BoltzTraP2 26.3.1", "known_error": "In our tests on 16 doped crystals with gaps under 1 eV in r²SCAN, it missed 66 measured coefficients by 20 μV/K in the median, and nine in ten by under 70. Our checks add no k-points between the lines that a note describes, so a value can occasionally be off by several times what they show, above all where many bands cross near an edge, as in a supercell."}, "notes": ["Each mass is that of one parabolic band with as many electrons and the same conductivity or Seebeck coefficient. Those are of the electrons alone, and count the undoped crystal's own among them.", "The values without an axis are for grains of all orientations side by side.", "While one sign of carrier conducts, the coefficient depends on how the relaxation time changes with energy, and not on its length. The second set of values has scattering in proportion to the density of states, which in doped crystals missed measurements by more, nearly always falling short, and sometimes had the wrong sign.", "Doping only moves the Fermi level in the static crystal's bands, which is crude at 10²¹ per cm³. Phonon drag and polarons are left out, and whether the crystal can be so doped or so heated isn't calculated.", "The remaining notes are on the crystal's structure and ground state.", "Without spin–orbit coupling, a narrow gap in r²SCAN+rVV10 of a compound of Sb, Te, Hg or Tl can be too wide as well as too narrow.", "With spin–orbit coupling a gap in r²SCAN+rVV10 is usually too narrow, so it needn't be nearer the real one than the gap without."], "caution": "Some of these results are doubtful; see the notes after them.", "values": {"net_doping_per_cm3": [1e+18, 1e+19, 1e+20, 1e+21], "seebeck_coefficient_microvolt_per_K": {"300 K": [-355, -169, -55, -29], "600 K": [-454, -262, -122, -56], "900 K": [-500, -341, -182, -78]}, "seebeck_coefficient_with_scattering_by_density_of_states_microvolt_per_K": {"300 K": [-310, -127, -13, -14], "600 K": [-390, -198, -37, -21], "900 K": [-424, -248, -74, -22]}, "seebeck_coefficient_by_axis_microvolt_per_K": {"a": {"300 K": [-356, -169, -54, -27], "600 K": [-452, -260, -113, -51], "900 K": [-488, -331, -168, -71]}, "b": {"300 K": [-347, -162, -37, 6], "600 K": [-432, -238, -72, 5], "900 K": [-466, -287, -109, -6]}, "c": {"300 K": [-357, -172, -66, -33], "600 K": [-472, -282, -159, -64], "900 K": [-543, -384, -227, -88]}}, "conductivity_over_relaxation_time_1e18_per_ohm_m_s": {"300 K": [0.095, 0.94, 7.9, 52], "600 K": [0.088, 0.86, 7.5, 50], "900 K": [0.083, 0.77, 6.8, 48]}, "conductivity_over_relaxation_time_by_axis_1e18_per_ohm_m_s": {"a": {"300 K": [0.17, 1.7, 15, 75], "600 K": [0.16, 1.6, 13, 73], "900 K": [0.15, 1.4, 12, 70]}, "b": {"300 K": [0.046, 0.44, 3.1, 4.0], "600 K": [0.038, 0.37, 2.5, 4.0], "900 K": [0.03, 0.28, 2.0, 3.9]}, "c": {"300 K": [0.065, 0.65, 6.0, 77], "600 K": [0.064, 0.63, 6.4, 74], "900 K": [0.069, 0.65, 6.7, 70]}}, "undoped_seebeck_coefficient_microvolt_per_K": {"600 K": -137, "900 K": -128}, "undoped_seebeck_coefficient_with_scattering_by_density_of_states_microvolt_per_K": {"600 K": -335, "900 K": -233}, "undoped_seebeck_coefficient_by_axis_microvolt_per_K": {"a": {"600 K": -87, "900 K": -82}, "b": {"600 K": -429, "900 K": -320}, "c": {"600 K": -135, "900 K": -167}}, "undoped_conductivity_over_relaxation_time_1e18_per_ohm_m_s": {"600 K": 0.00093, "900 K": 0.025}, "undoped_conductivity_over_relaxation_time_by_axis_1e18_per_ohm_m_s": {"a": {"600 K": 0.0018, "900 K": 0.048}, "b": {"600 K": 0.00032, "900 K": 0.0073}, "c": {"600 K": 0.00068, "900 K": 0.021}}, "undoped_carriers_of_each_sign_per_cm3": {"600 K": 6200000000000000.0, "900 K": 2e+17}, "fermi_level_above_the_conduction_band_bottom_eV": {"300 K": [-0.04, 0.03, 0.2, 0.5], "600 K": [-0.14, -0.01, 0.18, 0.49], "900 K": [-0.27, -0.09, 0.13, 0.48]}, "conductivity_mass_in_electron_masses": {"300 K": [0.3, 0.3, 0.36, 0.54], "600 K": [0.32, 0.33, 0.38, 0.56], "900 K": [0.36, 0.37, 0.41, 0.59]}, "seebeck_mass_in_electron_masses": {"300 K": [0.34, 0.34, 0.4, 0.97], "600 K": [0.37, 0.38, 0.49, 0.94], "900 K": [0.46, 0.47, 0.59, 0.9]}, "highest_power_factor_over_relaxation_time_1e10_W_per_m_K2_s": {"300 K": 6.7, "600 K": 20, "900 K": 34}, "doping_at_that_power_factor_per_cm3": {"300 K": 4e+20, "600 K": 5e+20, "900 K": 5e+20}, "seebeck_coefficient_at_that_power_factor_microvolt_per_K": {"300 K": -50, "600 K": -83, "900 K": -110}, "with_a_coefficient_of_at_least_100_microvolt_per_K": {"highest_power_factor_over_relaxation_time_1e10_W_per_m_K2_s": {"300 K": 2.8, "600 K": 17}, "doping_at_that_power_factor_per_cm3": {"300 K": 2e+19, "600 K": 3e+20}, "seebeck_coefficient_at_that_power_factor_microvolt_per_K": {"300 K": -134, "600 K": -101}}, "gap_of_these_bands_eV": 0.84}, "structure": {"cell": {"a": 4.266, "b": 23.641, "c": 7.068}, "sites": [["Y", "4b", 0.25, 0.168, 0], ["Ga", "4b", 0.25, 0.3784, 0.0747], ["Te", "4b", 0.25, 0.0687, 0.7189], ["Te", "4b", 0.25, 0.2769, 0.2401], ["Te", "4b", 0.25, 0.3959, 0.7139]], "relaxed_in": "r²SCAN+rVV10", "starting_structure": "a guess, made by putting other elements into a known structure and scaling its cell"}, "ground_state": {"method": "r²SCAN+rVV10", "program": "dft", "energy_above_hull_meV_per_atom": 55, "magnetic_order": "none"}, "notes_on_the_results": {"notes": ["The bands are r²SCAN's, corrected by a fit to HSE06's own levels at 36 k-points. Near the edges the fit misses a point that is left out of it by about 2 meV, on average.", "The bands have a gap of 0.84 eV, against a gap of 0.51 eV in r²SCAN with spin–orbit coupling. HSE06 was made self-consistent on a thin k-mesh, which can widen a narrow gap by about 0.05 eV.", "Within 0.3 eV of their bottom, the conduction bands have minima at the zone-boundary point k = (0, 1, 0) (one valley) and at the zone-boundary point k = (0.5, 0.5, 0.5) (2 valleys, 0.28 eV higher). Here k is in the reciprocal axes of the conventional cell. Valleys with a barrier of under 15 meV between them count as one. Where two bands cross, the interpolation can make the crossing look like a valley.", "The sums count the calculated bands' states within 1.2 eV of the band edges, with BoltzTraP2's limit on the Fermi function's argument (fd._FD_XMAX) set to 60. For the second set, our script finds the mean squared velocity at each energy in bins of 0.005 meV, on up to eight randomly shifted k-meshes.", "BoltzTraP2 interpolated the bands from 548 k-points that symmetry leaves distinct, and misses further points near the edges by about 1 meV. The crystal's lattice planes lie up to 11.8 Å apart, so each k-point near a band edge was put on a line of 16 across the zone, at right angles to those planes. As a check, the sums were repeated with lines of half as many, and with a Fourier series that is smoother from one line to the next, each time with other random shifts. That changes the given tables of Seebeck coefficients and conductivities by 3% or less, with a coefficient's size taken as at least 86 μV/K and at most 500.", "The undoped crystal's own electrons and holes change the coefficient by 10 μV/K or more up to 10¹⁸ per cm³ at 900 K, and the second set's often at heavier doping and lower temperature too. Those values hang on the gap, and on giving electrons and holes the same relaxation time.", "The undoped values hang on the gap, and the coefficient above all on the assumption that electrons and holes have the same relaxation time. At 600 K they hold only for a perfect crystal, since a real one's defects can outnumber so few carriers. At 300 K so few carriers cross the gap that they aren't given.", "The highest power factor is sought among the dopings of 10¹⁷ to 10²¹ per cm³ that give the coefficient the carriers' own sign, and leave the Fermi level within 0.5 eV of the gap. At 300 and 600 K its coefficient is under 100 μV/K in size, so the carriers' own conduction of heat would leave a poor thermoelectric."]}, "run_times": {"this_property": ["r²SCAN single point, 2 runs (10 atoms): 14 s (32 k-points) and 23 s (112 k-points) on 4 vCPUs (AMD EPYC).", "r²SCAN single point with band energies (10 atoms, 60 k-points, bands at 91 k-points): 20 s on 16 vCPUs (AMD EPYC).", "r²SCAN single point with band energies (10 atoms, 60 k-points, bands at 8 k-points): 26 s on 4 vCPUs (AMD EPYC).", "r²SCAN+SOC single point with band energies, 5 runs (10 atoms, 60 k-points): from 16 s (bands at 6 k-points) to 92 s (bands at 71 k-points) on 16 vCPUs (Intel Xeon), summing to 4.7 min.", "Gaussian-process model of a hybrid's correction to the bands, 3 runs: 3 s each on 4 vCPUs (Intel Xeon), summing to 9 s.", "HSE06+SOC single point with band energies, 2 runs (10 atoms, 12 k-points, light settings): 4.0 min (bands at 12 k-points) and 11 min (bands at 18 k-points) on 16 vCPUs (Intel Xeon).", "r²SCAN+SOC single point with band energies, 4 runs (10 atoms, 60 k-points, bands at 86 k-points): 80 to 88 s each on 16 vCPUs (Intel Xeon), summing to 5.7 min.", "BoltzTraP2, band interpolation and Boltzmann transport, 3 runs (10 atoms, 16 bands): from 18 s (548 irreducible k-points) to 26 s (368 irreducible k-points) on 4 vCPUs (AMD EPYC), summing to 70 s.", "BoltzTraP2, band interpolation and search for valleys (10 atoms, 16 bands, 210 irreducible k-points): 8 s on 4 vCPUs (AMD EPYC).", "Together these used 6.9 vCPU-hours."]}}